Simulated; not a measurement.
{"property": "segregation of a dopant, solute or vacancy to a planar fault", "host": "BP", "host_structure": "zinc-blende", "fault": "coherent twin boundary on (1 1 1)", "guest": "interstitial Na, at a charge of +1", "series": ["Interstitials at the coherent twin boundary on (1 1 1) in zinc-blende BP"], "definition": "A segregation energy is that of the cell with the guest at a site, less that with it at the reference, 8.2 Å from the fault's middle. A negative one means that the fault binds the guest. The twin is a rotated one, which keeps the crystal's polarity. The cell has a uniform background of opposite charge, and no free carriers. The record is for this charge alone, which needn't be the stable one. The fault is polar: in r²SCAN an electron's potential energy steps by −0.045 eV across it, as the height rises towards the cation face. So a positive guest lies 0.045 eV higher anywhere above the fault, until free carriers screen the step. Its energies are shifted to count from the crystal on the other side, with the repeated cell's own field taken out. Every method takes r²SCAN's step, so they agree more than they otherwise would. ", "method": "r²SCAN in VASP 6.6.1, with plane waves and PAW, in a fixed periodic cell of 336 sites, in which the faults lie 18 Å apart and the guest 11.1 Å from its images. The learned potential PET-MAD, which knows no charge, relaxed 35 starts, in the empty spheres and bonds near the fault and far from it. r²SCAN relaxed every atom from 19 starts, among them the potential's lowest forms, shaken and without symmetry. It took the PAW files P, B and Na_pv, and our own optimiser moved the atoms. Any Bader charges are critic2's, on VASP's grid, and any moments are within the PAW spheres. The plane waves had a cutoff of 400 eV, with Gaussian smearing of 0.01 eV, and energies are taken to zero width. The k-mesh was 2×2×1, shifted off Γ. Each final structure was run with and without spin, unless it had closed shells and a gap of over 0.4 eV, and the lower state kept. HSE06 and PBEsol repeated the main sites as single points on r²SCAN's structures, at 400 and 400 eV. The structures were scaled by 0.998 for PBEsol, which brings the pure host to that functional's own volume. HSE06 began from r²SCAN's spin, at the one k-point (¼, ¼, ¼) and with a coarser grid for the orbitals, and its energies add r²SCAN's change from those to its own mesh and grid. There is no spin–orbit coupling, and no vibration or temperature. Neighbours are listed out to 2.39 Å, or to 1.22 times the nearest one's distance if that is more. The clean fault's and the perfect crystal's values are from smaller cells, with their own meshes and cutoffs. VASP's warning BRMIX is harmless where it comes from starting a charged cell with neutral atoms' densities.", "known_errors": "No segregation energy has been checked against a measurement. Wider or longer cells moved ten guests' energies by 0.003 eV (3%) on average, and at most by 0.019. A search with about three times the starts, and harder shakes, changed one of 32 cases drawn at random by over 0.01 eV: an interstitial H, by 0.08. None of those guests had a lone pair. Any checks and tests that are quoted were made in another program, our DFT code, on like cells. On 33 cases in semiconductors, the two programs' segregation energies differed on average by 0.005 eV (2%) in r²SCAN and 0.004 (2%) in HSE06, and at most by 0.04 of 1.5 eV.", "segregation_energy_on_the_lowest_site_found_in_the_fault's_own_layers_eV": {"r2SCAN": -1.002, "HSE06": -0.981, "PBEsol": -0.969}, "agreement": "The methods agree on the sign. They span 0.033, or 3% of their mean size.", "sites": [{"height_ang": -0.06, "segregation_energy_eV": {"r2SCAN": -1.002, "HSE06": -0.981, "PBEsol": -0.969}, "r2SCAN": {"neighbours_ang": "3 B at 2.178, 3 P at 2.276, 3 P at 2.508, 3 B at 2.551", "gap_on_a_mesh_that_misses_the_band_edges_eV": 1.34}}, {"height_ang": 2.31, "segregation_energy_eV": {"r2SCAN": 0.039}, "r2SCAN": {"neighbours_ang": "4 B at 2.096, 6 P at 2.383", "bader_charge_e": 0.7, "gap_on_a_mesh_that_misses_the_band_edges_eV": 1.31}}, {"height_ang": -2.31, "segregation_energy_eV": {"r2SCAN": 0.92}, "r2SCAN": {"neighbours_ang": "4 P at 2.164, 3 B at 2.340, 3 B at 2.349", "bader_charge_e": 0.7, "gap_on_a_mesh_that_misses_the_band_edges_eV": 1.32}}, {"height_ang": -2.95, "segregation_energy_eV": {"r2SCAN": 0.006}, "r2SCAN": {"neighbours_ang": "3 B at 2.095, 1 B at 2.100, 3 P at 2.378, 3 P at 2.384", "bader_charge_e": 0.7, "gap_on_a_mesh_that_misses_the_band_edges_eV": 1.32}}, {"height_ang": 2.95, "segregation_energy_eV": {"r2SCAN": 0.955}, "r2SCAN": {"neighbours_ang": "4 P at 2.165, 3 B at 2.338, 3 B at 2.350", "bader_charge_e": 0.7, "gap_on_a_mesh_that_misses_the_band_edges_eV": 1.31}}, {"height_ang": -4.92, "segregation_energy_eV": {"r2SCAN": 0.918}, "r2SCAN": {"neighbours_ang": "4 P at 2.164, 6 B at 2.345", "bader_charge_e": 0.7, "gap_on_a_mesh_that_misses_the_band_edges_eV": 1.3}}, {"height_ang": 4.93, "segregation_energy_eV": {"r2SCAN": 0.047}, "r2SCAN": {"neighbours_ang": "4 B at 2.096, 5 P at 2.381, 1 P at 2.384", "bader_charge_e": 0.7, "gap_on_a_mesh_that_misses_the_band_edges_eV": 1.3}}, {"height_ang": -7.54, "segregation_energy_eV": {"r2SCAN": 0.917}, "r2SCAN": {"neighbours_ang": "4 P at 2.164, 3 B at 2.339, 3 B at 2.350", "bader_charge_e": 0.7, "gap_on_a_mesh_that_misses_the_band_edges_eV": 1.29}}, {"height_ang": -8.18, "role": "the reference", "stands_at_eV": 0.0, "r2SCAN": {"neighbours_ang": "3 B at 2.095, 1 B at 2.099, 5 P at 2.381, 1 P at 2.385", "gap_on_a_mesh_that_misses_the_band_edges_eV": 1.28}}], "clean_fault_r2SCAN": {"energy_mJ_per_m2": 18.8, "expansion_along_the_normal_ang": 0.023, "volume_for_each_site_ang3": 11.65}, "perfect_crystal_r2SCAN": {"space_group": "F-43m (216)", "unstrained_cell_to_which_the_indices_refer": {"a_ang": 4.532, "b_ang": 4.532, "c_ang": 4.532, "alpha": 90.0, "beta": 90.0, "gamma": 90.0}, "bulk_modulus_at_fixed_shape_and_sites_GPa": 170, "unstrained_gap_on_its_own_denser_mesh_eV": 1.44}, "structures_r2SCAN": {"about": "The atoms are those nearest the guest, in Å from it, with z along the fault's normal.", "cell_ang": [[9.614, -5.551, 0.0], [0.0, 11.101, 0.0], [0.0, 0.0, 36.678]], "at_a_height_of_-0.06_ang": ["Na 0.000 0.000 0.000", "B 1.686 0.973 -0.971", "B -1.690 0.973 -0.970", "B -0.002 -1.950 -0.971", "P 1.716 0.990 1.117", "P -0.002 -1.984 1.116", "P -1.720 0.990 1.116", "P -0.002 1.903 -1.631", "P 1.648 -0.954 -1.631", "P -1.652 -0.954 -1.630", "B -0.002 1.873 1.731", "B 1.621 -0.938 1.731", "B -1.625 -0.938 1.731"], "at_the_reference": ["Na 0.000 0.000 0.000", "B 1.707 0.985 -0.705", "B -1.711 0.985 -0.704", "B -0.003 -1.974 -0.705", "B -0.003 -0.002 2.099", "P 1.680 0.970 1.375", "P -1.685 0.969 1.375", "P -0.003 -1.944 1.375", "P -0.003 1.938 -1.385", "P 1.677 -0.972 -1.385", "P -1.682 -0.971 -1.384"]}, "run_times": ["r²SCAN relaxation of the perfect crystal, in VASP (2 atoms): 55 s on 16 vCPUs (Intel Xeon).", "r²SCAN relaxation of a fault, with single points of it and of the perfect crystal, in VASP, 2 runs (28 to 52 atoms): 239 to 686 s each on 32 vCPUs (AMD EPYC, Intel Xeon).", "a search of a guest's sites and forms on the learned potential PET-MAD (336 atoms): 488 s on 16 vCPUs (AMD EPYC).", "r²SCAN runs of the wide cell without a guest, in VASP, 2 runs (336 atoms): 702 to 25,003 s each on 32 vCPUs (AMD EPYC).", "r²SCAN relaxation and single point of a guest at one site, in VASP, 19 runs (337 atoms): 3,677 to 13,011 s each on 32 vCPUs (AMD EPYC, Intel Xeon).", "HSE06 single points on r²SCAN's structures, in VASP, 2 runs (337 atoms): 2,753 to 3,311 s each on 32 vCPUs (AMD EPYC).", "PBEsol search for the perfect crystal's volume, in VASP (2 atoms): 14 s on 16 vCPUs (AMD EPYC).", "PBEsol single points on r²SCAN's structures, in VASP, 2 runs (337 atoms): 674 to 739 s each on 32 vCPUs (AMD EPYC)."]}